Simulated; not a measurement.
{"formula": "GdO2", "space_group": "C2/m", "property": "refractive index and optical absorption", "method": {"name": "r²SCAN by independent particles, moved to HSE06's gap, without excitons, local fields, phonons or spin–orbit coupling", "program": "dft", "known_error": "We have no test on magnets, and in our tests on 54 other crystals with direct gaps over 1.2 eV, it missed the refractive index measured below the gap by 3% on average."}, "notes": ["Coordinates of k are in the reciprocal axes of the conventional cell.", "The remaining notes are on the crystal's structure and ground state.", "The gap in r²SCAN is typically 20 to 30% too narrow, by our tests.", "r²SCAN can choose the wrong magnetic order, or give one to a crystal that really has none."], "structure": {"cell": {"a": 6.587, "b": 3.901, "c": 6.342, "beta": 97.87}, "sites": [["Gd", "4i", 0.1968, 0, 0.2301], ["O", "4i", 0.1508, 0, 0.8576], ["O", "4i", 0.4182, 0, 0.5698]], "relaxed_in": "r²SCAN", "starting_structure": "a guess, made by putting other elements into another crystal's structure, and relaxing or resizing it with learned potentials"}, "values": {"refractive_index_at_long_wavelengths": 1.98, "electronic_permittivity": 3.9, "refractive_index_at_589_nm": 2.01, "refractive_index_at_589_nm_by_polarisation": {"at 42° from c": 1.96, "along b": 1.96, "at 34° from a": 2.09}, "birefringence_at_long_wavelengths": 0.118, "birefringence_at_589_nm": 0.127, "abbe_number": 45, "onset_of_direct_absorption_at_1_per_μm_eV": 5.74, "onset_above_band_gap_eV": 0.24, "onset_of_direct_absorption_at_10_per_μm_eV": 5.86, "direct_absorption_at_589_nm_per_μm": 0, "efficiency_of_an_ideal_solar_cell_0.5_μm_thick_by_direct_absorption_percent": 0.0}, "ground_state": {"method": "r²SCAN", "program": "dft", "energy_above_hull_meV_per_atom": 0, "magnetic_order": "antiferromagnetic"}, "notes_on_the_results": {"notes": ["Every transition is moved up by 1.39 eV, which makes the least direct gap 5.74 eV, as in HSE06. The band gap in HSE06 is 5.50 eV, and without phonons nothing is absorbed between the two.", "The transition across r²SCAN's least direct gap, at the zone-boundary point k = (0.5, 0.5, −0.5), is weak: its Kane energy 2|p|²/m is 0.13 eV, as a mean over polarisations. No transition at that point up to 3.0 eV higher has a mean Kane energy of 1 eV.", "The polarisations' onsets lie close together: their spread, from where one reaches 1 per μm to where all do, is 0.04 eV.", "Up to 13 eV, the mean ε₂, smoothed, has peaks of 3.7 at 7.2 eV, 4.9 at 9.6 eV and 8.7 at 11.6 eV.", "In a magnet one shift for all transitions is crude, and those within an ion's own shell, which colour many such crystals, are missing. Local fields, which are strong in a molecule or a molecular ion, would lower the index most along its bonds, and can halve the birefringence. r²SCAN misplaces the f levels of Gd, so the transitions from or to them are unreliable.", "The onsets share the error of HSE06's gap. In our tests on crystals other than halides to which it gave 4 to 6 eV, HSE06 missed 14 measured band gaps by 0.4 eV on average, nearly always too narrow, and 28 edges of absorption by as much, either way."]}, "run_times": {"this_property": ["HSE06 single point with band energies (6 atoms, 64 k-points, bands at 10 k-points, spin-polarised): 90 s on 16 vCPUs (AMD EPYC).", "r²SCAN single point with independent-particle optics, 2 runs (6 atoms, 500 k-points, spin-polarised): 77 s (1 k-point for the optics, 35 empty bands) and 11 min (43 empty bands) on 4 vCPUs (AMD EPYC).", "Together these used 74 vCPU-minutes."]}}